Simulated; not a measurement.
{"material": "amorphous As₁₄Si₇S₇₉", "family": "chalcogenide glasses", "design": {"Ge": 0, "As": 14, "Sb": 0, "Si": 7, "Ga": 0, "chalcogens": {"S": 100}}, "nominal_atomic_percent": {"As": 14, "Si": 7, "S": 79.0}, "method": "One small cell of this glass, which a learned potential quenched from the melt. r²SCAN-D3 in the DFT code relaxed the atoms without spin, in a cell whose volume the potential had set, and HSE06 was run on the result. A gap lies between a cell's highest filled and lowest empty levels at Γ. The gap without tail states leaves about four orbitals per hundred atoms out of each band. The formation energy is from the elements' crystals, with no correction. The quench is many orders of magnitude faster than any real melt's, and the glass has no hydrogen or pores, so a deposited film may be denser or lighter. This composition may crystallise or unmix when it is really melted. In tests r²SCAN-D3 lowered the potential's resting cells by 20 to 75 meV/atom, so the potential's structures are approximate.", "check_against_measurements": "None of these values has been checked against measurements.", "atoms_in_the_cell": {"As": 12, "S": 65, "Si": 6}, "shows_crystalline_order": false, "formation_energy_ev_per_atom": -0.131, "r2scan_gap_ev": 0.022, "r2scan_gap_without_tail_states_ev": 2.498, "hse06_gap_ev": 0.031, "hse06_gap_without_tail_states_ev": 3.191, "relaxation": {"converged": true, "steps": 33, "energy_change_ev": -4.221, "largest_force_left_ev_per_angstrom": 0.046}, "structure_from_the_learned_potential": {"cubic_cell_side_angstrom": 13.28, "positions_angstrom": {"As": [[3.67, 10.08, 4.056], [7.657, 7.931, 8.882], [4.645, 2.51, 3.499], [10.856, 8.978, 8.179], [4.374, 9.336, 10.579], [0.774, 5.089, 7.077], [2.073, 1.424, 11.107], [8.482, 12.033, 6.16], [6.877, 3.691, 5.949], [3.214, 5.329, 11.624], [12.933, 0.239, 9.494], [0.536, 9.55, 6.987]], "S": [[12.583, 8.855, 5.183], [9.244, 4.757, 11.931], [2.822, 13.213, 12.655], [10.183, 2.433, 7.99], [8.68, 0.601, 1.166], [0.928, 2.407, 1.752], [1.039, 12.47, 3.685], [1.888, 0.062, 9.303], [7.488, 8.587, 6.694], [7.991, 10.067, 9.629], [5.345, 6.06, 11.087], [4.393, 1.682, 5.646], [6.86, 8.423, 12.719], [10.206, 6.418, 12.645], [9.935, 10.003, 0.616], [8.887, 0.738, 5.121], [8.901, 3.643, 0.338], [11.966, 4.993, 6.196], [6.804, 2.793, 3.458], [2.034, 6.475, 10.054], [10.249, 4.914, 3.297], [12.599, 11.363, 10.217], [1.928, 11.79, 5.34], [10.395, 12.202, 7.366], [5.208, 9.646, 12.685], [11.493, 6.399, 2.593], [2.723, 10.254, 1.986], [6.145, 6.517, 12.916], [2.506, 8.163, 4.568], [6.979, 12.818, 7.666], [9.769, 7.138, 8.874], [5.731, 9.674, 6.92], [9.951, 10.619, 2.62], [5.415, 2.733, 8.886], [4.751, 11.42, 9.766], [12.121, 6.199, 11.863], [0.002, 5.426, 2.402], [3.58, 3.612, 8.481], [5.475, 2.338, 12.786], [10.683, 8.568, 5.918], [9.572, 1.756, 13.026], [12.803, 3.777, 1.219], [5.429, 8.865, 3.136], [6.436, 0.687, 11.986], [7.163, 12.829, 0.222], [5.092, 5.093, 5.699], [6.878, 4.013, 8.346], [10.804, 11.521, 11.208], [8.52, 9.4, 3.365], [4.474, 0.497, 2.373], [12.315, 1.458, 5.729], [2.366, 8.222, 6.582], [8.441, 5.372, 5.946], [0.297, 3.358, 8.493], [2.621, 6.812, 13.226], [2.263, 9.816, 11.217], [6.753, 10.43, 2.985], [1.838, 3.969, 5.414], [8.613, 5.906, 3.987], [12.909, 8.087, 8.468], [12.843, 8.132, 12.149], [11.329, 11.375, 13.187], [13.126, 1.293, 11.488], [0.819, 10.837, 2.448], [2.654, 3.146, 0.85]], "Si": [[6.402, 10.964, 8.529], [1.626, 7.851, 11.643], [3.86, 1.371, 0.548], [3.714, 3.586, 6.334], [10.44, 0.879, 6.55], [12.003, 3.071, 7.097]]}}, "structure_relaxed_by_dft": {"cubic_cell_side_angstrom": 13.28, "positions_angstrom": {"As": [[4.167, 9.81, 3.739], [7.986, 7.87, 8.63], [4.361, 2.429, 3.682], [11.055, 9.44, 8.001], [4.431, 9.298, 10.36], [0.617, 5.734, 7.246], [2.132, 1.323, 11.35], [8.862, 12.125, 6.435], [6.806, 3.262, 5.834], [3.16, 5.226, 11.515], [12.778, 0.371, 9.963], [0.751, 9.965, 6.425]], "S": [[12.836, 8.683, 5.012], [9.828, 5.241, 10.941], [2.943, 12.98, 12.795], [9.985, 3.062, 8.151], [9.24, 1.638, 0.677], [0.961, 1.668, 2.467], [0.638, 11.555, 3.055], [1.688, 0.075, 9.502], [7.724, 8.346, 6.431], [7.981, 10.113, 9.28], [5.452, 5.502, 11.185], [3.984, 1.67, 5.812], [6.961, 8.27, 12.148], [10.262, 6.596, 12.521], [11.041, 10.476, 1.626], [9.222, 0.834, 5.374], [8.614, 3.778, 11.616], [11.929, 5.361, 6.174], [6.616, 2.555, 3.677], [2.297, 6.568, 9.887], [8.938, 4.82, 2.293], [12.394, 11.489, 10.692], [1.809, 11.645, 4.653], [10.173, 12.818, 8.192], [5.537, 9.741, 12.307], [10.997, 4.984, 2.321], [3.082, 9.937, 1.691], [6.219, 6.472, 12.812], [2.974, 8.083, 4.626], [6.746, 12.608, 7.124], [10.177, 7.444, 8.638], [5.832, 9.1, 6.794], [9.701, 11.704, 2.785], [4.967, 2.067, 9.045], [4.589, 11.262, 9.206], [12.229, 6.602, 12.947], [11.677, 3.41, 3.447], [3.395, 3.432, 8.677], [5.151, 2.491, 0.028], [11.086, 9.526, 5.639], [9.79, 2.083, 12.073], [12.271, 1.884, 2.143], [5.916, 8.602, 2.775], [6.376, 1.042, 12.419], [7.646, 0.255, 0.477], [5.192, 4.901, 5.89], [6.719, 2.893, 8.888], [10.83, 11.889, 11.921], [8.329, 10.529, 3.591], [4.116, 0.381, 2.675], [12.448, 1.79, 6.47], [2.678, 8.731, 6.538], [8.608, 4.654, 5.555], [13.263, 4.277, 8.904], [2.662, 6.788, 13.088], [2.358, 9.836, 11.115], [6.862, 10.229, 2.047], [1.773, 4.351, 5.726], [8.265, 5.855, 3.93], [13.122, 8.741, 8.32], [12.929, 8.257, 11.834], [11.81, 11.955, 0.505], [13.223, 1.433, 11.909], [1.124, 9.746, 2.145], [2.07, 2.775, 1.018]], "Si": [[6.332, 10.764, 8.098], [1.715, 7.845, 11.49], [3.578, 1.236, 0.804], [3.586, 3.652, 6.538], [10.461, 1.288, 7.045], [11.9, 3.64, 7.421]]}}, "run_times": ["a learned potential's quench at 0.5 K/ps in LAMMPS, 4 melts to a run, 4 runs (400 atoms): 4,640 to 7,470 s each on 4 vCPUs (AMD EPYC, Intel Xeon).", "a learned potential's quench of 6 small cells in LAMMPS (81 atoms): 266 s on 4 vCPUs (AMD EPYC).", "r²SCAN-D3 relaxation, 6 runs (78 to 83 atoms): 183 to 413 s each on 16 vCPUs (Intel Xeon).", "r²SCAN-D3 single point, 6 runs (78 to 83 atoms): 9 to 19 s each on 16 vCPUs (Intel Xeon).", "HSE06 single point, 5 runs (78 to 83 atoms): 22 to 50 s each on 16 vCPUs (Intel Xeon).", "HSE06 single point (83 atoms): 190 s on 16 vCPUs (Intel Xeon)."]}